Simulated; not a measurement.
{"material": "Pna2₁ ZnGeN₂(010) on Pnna SnWO₄(010)", "family": "junctions of semiconductors and insulators", "design": {"substrate": "SnWO4", "film": "ZnGeN2", "fit": 1}, "method": "One abrupt interface between two stoichiometric slabs in vacuum, at 0 K, with the film strained to the substrate. Indices are on the axes of each space group's standard setting. Each crystal was relaxed beforehand in r²SCAN+rVV10 in VASP. The learned potential PET-MAD ranked its faces and endings, and with D3 chose the arrangement, and but for magnetic metals and some other magnets set the film's thinning and inner displacements and each slab's far face, which DFT holds as they are. r²SCAN+rVV10 in our DFT code (PAW, 480 eV, dipole correction) relaxed up to 6 Å on each side of the interface, and the same atoms of each slab alone, for up to three pairs of endings. The values are those of the pair with the highest work of separation less the cost of its two cuts, which is the potential's less what the bare slabs gain in DFT. Band edges are those of the unstrained bulk crystals in HSE06, plus any spin–orbit shift from r²SCAN in VASP, lined up by the atoms' potentials in each slab's middle, and followed to the interface along any field there.", "check_against_measurements": {"summary": "The valence offsets were compared with published measurements on 103 pairs, whatever face was measured, and the conduction offsets on 40, many of them derived from measured gaps. They were 0.91 and 0.93 eV off (root mean square). Half of the valence offsets were within 0.38 eV, but 19 missed by over 1 eV, and the worst by 3.9 eV. Sorted afterwards, those with a face that is said to be made neutral by a partly filled plane, or with a warning of a field, did no better than predicting no change, and those with a gap of over 6 eV were about 1.2 eV off. The work and the dipole are unchecked. About a fifth of the library was added after this comparison: most of its magnets, ordered alloys and semimetals, every crystal of over 24 atoms, and those with Pr, Nd or a noble gas.", "properties": {"valence offset": {"bar": "missed, with a mean error in a change of 0.92 eV, against a bar of 0.35 and 1.76 for predicting no change", "least_change_taken_as_resolved": "0.95 eV"}, "conduction offset": {"bar": "missed, with a mean error in a change of 0.70 eV, against a bar of 0.35 and 1.42 for predicting no change", "least_change_taken_as_resolved": "0.95 eV"}}}, "warnings": ["Nothing tests how far the two crystals would react in time, or whether this interface could be grown. Other faces, endings or oxygen contents can give very different values."], "caution": "Some of these results are doubtful; see the notes after them.", "substrate": {"formula": "SnWO4", "space_group": "Pnna", "lattice_lengths_A": [5.564, 11.667, 4.98], "face": "(010)", "cells_in_the_ending": 1, "outer_planes_before_relaxing": "Sn, O₂ at 1.2 Å, O₂ at 2.4 Å, W₂ at 2.9 Å (the cut goes through a plane of Sn₂, and leaves it partly filled, with Sn)", "on_the_relaxed_bare_face": "each element's outermost atom lies at a depth of 0.0 Å for Sn, 0.8 Å for O and 2.5 Å for W", "hse06_gap_eV": 1.78, "r2scan_rvv10_gap_without_spin_orbit_coupling_eV": 1.25, "spin_orbit_coupling_included": true, "bare_ionisation_energy_eV": 5.54, "bare_electron_affinity_eV": 3.76}, "film": {"formula": "ZnGeN2", "space_group": "Pna2_1", "lattice_lengths_A": [5.439, 6.42, 5.182], "face": "(010)", "cells_in_the_ending": 1, "outer_planes_before_relaxing": "ZnGeN₂, ZnGeN₂ at 1.7 Å", "on_the_relaxed_bare_face": "each element's outermost atom lies at a depth of 0.0 Å for N, 0.3 Å for Zn and 0.4 Å for Ge", "note": "The lattice lengths are the unstrained crystal's, and the bare levels the strained film's.", "hse06_gap_eV": 3.26, "r2scan_rvv10_gap_without_spin_orbit_coupling_eV": 2.27, "spin_orbit_coupling_included": true, "bare_ionisation_energy_eV": 6.91, "bare_electron_affinity_eV": 3.64}, "fit": "1 cell of ZnGeN₂(010) on 1 of SnWO₄(010), with [001] along [001], in 27.7 Å² and 96 atoms; the film is strained by +2.3% and −3.9% in the plane and +0.5% along its normal", "values": {"valence_offset_eV": -0.52, "conduction_offset_eV": 0.97, "work_of_separation_J_per_m2": 1.14, "shortest_distance_across_A": 2.13, "interface_dipole_eV": 0.85, "alignment": "straddling (type I), with the lower conduction edge in SnWO₄ and the higher valence edge in SnWO₄"}, "standard_errors": {}, "definitions": {"valence_offset_eV": "The film's valence edge less the substrate's.", "conduction_offset_eV": "The film's conduction edge less the substrate's.", "work_of_separation_J_per_m2": "The energy to part the interface into two relaxed slabs, with the film still strained.", "shortest_distance_across_A": "The shortest distance between an atom of the substrate and one of the film.", "interface_dipole_eV": "How far joining raises the film's levels against the substrate's, from where a common vacuum level puts them."}, "search": ["the learned potential PET-MAD, with D3's dispersion, relaxed 64 placings of 2 pairs of endings, and has a work of separation of 1.12 J/m² for this one", "SnWO₄ ends, before relaxing and in one cell of its face, in Sn, O₂ at 1.2 Å, O₂ at 2.4 Å, W₂ at 2.9 Å (the cut goes through a plane of Sn₂, and leaves it partly filled, with Sn)", "ZnGeN₂ ends, before relaxing and in one cell of its face, in ZnGeN₂, ZnGeN₂ at 1.7 Å"], "other_endings": ["in the same DFT with ZnGeN₂ ending in another arrangement of the same planes, which ranks 0.22 J/m² behind: valence offset −0.40 eV, conduction offset +1.09 eV, dipole +1.00 eV and work of separation 0.83 J/m², with a bare ionisation energy of 6.93 eV for ZnGeN₂ and N–Sn nearest across (its joined cell's furthest atom, of Sn, moved 0.57 Å)"], "bonding": "shortest distance across 2.13 Å (N–Sn, the film's atom first); contacts within 1.17 times their covalent radii and 0.7 Å of both atoms' shortest: N–Sn 3.6 per nm² at 2.13 Å, Ge–Sn 3.6 per nm² at 2.67 Å", "structure": {"cell_A": [[4.98, 0.0, 0.0], [0.0, 5.564, 0.0], [0.0, 0.0, 56.0]], "symbols": "Sn O O O O W W O O O O Sn Sn O O O O W W O O O O Sn Sn O O O O W W O O O O Sn Sn O O O O W W O O O O Sn N Zn Ge N N Ge Zn N N Zn Ge N N Ge Zn N N Zn Ge N N Ge Zn N N Zn Ge N N Ge Zn N N Zn Ge N N Ge Zn N N Zn Ge N N Ge Zn N", "substrate_atoms": 48, "positions_from_the_learned_potential_A": [[3.76, 3.9, 6.88], [0.46, 4.72, 7.78], [4.38, 2.09, 7.73], [2.32, 0.75, 8.87], [2.75, 3.66, 8.82], [3.7, 1.72, 9.4], [1.23, 4.56, 9.44], [4.81, 0.43, 9.98], [0.26, 3.18, 10.01], [1.99, 5.02, 11.13], [2.98, 2.25, 11.07], [3.59, 4.17, 12.3], [1.39, 1.39, 12.3], [2.98, 0.55, 13.52], [2.0, 3.33, 13.52], [4.98, 4.86, 14.66], [0.0, 2.08, 14.66], [1.24, 3.68, 15.22], [3.73, 0.89, 15.22], [2.49, 4.86, 15.77], [2.49, 2.08, 15.77], [4.49, 0.55, 16.92], [0.49, 3.33, 16.92], [3.88, 4.17, 18.13], [1.1, 1.39, 18.13], [0.49, 5.01, 19.35], [4.49, 2.23, 19.35], [2.49, 0.7, 20.49], [2.49, 3.48, 20.49], [3.73, 1.89, 21.05], [1.24, 4.67, 21.05], [0.0, 0.7, 21.61], [4.98, 3.48, 21.61], [2.0, 5.01, 22.75], [2.98, 2.23, 22.75], [3.59, 4.17, 23.97], [1.39, 1.39, 23.97], [3.0, 0.56, 25.16], [2.01, 3.32, 25.2], [0.16, 5.1, 26.28], [4.76, 2.33, 26.32], [1.28, 3.83, 26.86], [3.71, 0.99, 26.86], [2.66, 4.82, 27.4], [2.27, 1.94, 27.46], [4.55, 0.73, 28.51], [0.58, 3.51, 28.54], [0.97, 1.75, 29.47], [2.21, 1.59, 49.12], [2.92, 5.4, 48.78], [0.55, 1.32, 48.69], [4.82, 5.23, 48.84], [4.8, 2.47, 47.46], [0.36, 4.25, 47.36], [2.82, 2.4, 47.39], [2.2, 4.32, 47.25], [4.68, 5.04, 45.82], [0.33, 1.41, 45.71], [2.84, 5.11, 45.7], [2.34, 1.35, 45.64], [2.33, 4.12, 44.22], [2.84, 2.32, 44.13], [0.33, 4.21, 44.1], [4.68, 2.27, 44.02], [2.19, 1.52, 42.6], [2.82, 5.15, 42.52], [0.35, 1.47, 42.49], [4.82, 5.24, 42.4], [4.82, 2.46, 40.99], [0.35, 4.26, 40.9], [2.82, 2.37, 40.87], [2.19, 4.3, 40.8], [4.68, 5.06, 39.37], [0.33, 1.43, 39.3], [2.84, 5.1, 39.27], [2.33, 1.34, 39.18], [2.33, 4.12, 37.77], [2.84, 2.32, 37.68], [0.33, 4.21, 37.65], [4.68, 2.27, 37.57], [2.19, 1.52, 36.15], [2.81, 5.15, 36.08], [0.35, 1.47, 36.04], [4.81, 5.25, 35.97], [4.82, 2.46, 34.55], [0.35, 4.25, 34.49], [2.81, 2.36, 34.42], [2.19, 4.3, 34.37], [4.67, 5.06, 32.95], [0.33, 1.41, 32.85], [2.83, 5.09, 32.81], [2.33, 1.32, 32.73], [2.32, 4.09, 31.35], [2.87, 2.32, 31.22], [0.39, 4.04, 31.43], [4.67, 2.24, 31.12]], "relaxed_positions_A": [[3.76, 3.9, 6.88], [0.46, 4.72, 7.78], [4.38, 2.09, 7.73], [2.32, 0.75, 8.87], [2.75, 3.66, 8.82], [3.7, 1.72, 9.4], [1.23, 4.56, 9.44], [4.81, 0.43, 9.98], [0.26, 3.18, 10.01], [1.99, 5.02, 11.13], [2.98, 2.25, 11.07], [3.59, 4.17, 12.3], [1.39, 1.39, 12.3], [2.98, 0.55, 13.52], [2.0, 3.33, 13.52], [4.98, 4.86, 14.66], [0.0, 2.08, 14.66], [1.24, 3.68, 15.22], [3.73, 0.89, 15.22], [2.49, 4.86, 15.77], [2.49, 2.08, 15.77], [4.49, 0.55, 16.92], [0.49, 3.33, 16.92], [3.88, 4.17, 18.13], [1.1, 1.39, 18.13], [0.49, 5.01, 19.35], [4.49, 2.23, 19.35], [2.49, 0.7, 20.49], [2.49, 3.48, 20.49], [3.73, 1.89, 21.05], [1.24, 4.67, 21.05], [0.0, 0.7, 21.61], [4.98, 3.48, 21.61], [2.0, 5.01, 22.75], [2.98, 2.23, 22.75], [3.59, 4.17, 23.97], [1.39, 1.39, 23.97], [2.99, 0.55, 25.15], [2.01, 3.3, 25.2], [0.16, 5.09, 26.28], [4.75, 2.33, 26.31], [1.28, 3.82, 26.86], [3.71, 0.98, 26.85], [2.65, 4.81, 27.41], [2.27, 1.93, 27.45], [4.53, 0.74, 28.52], [0.57, 3.49, 28.54], [0.95, 1.74, 29.49], [2.21, 1.6, 49.14], [2.92, 5.41, 48.8], [0.55, 1.34, 48.71], [4.82, 5.25, 48.86], [4.8, 2.48, 47.48], [0.36, 4.26, 47.38], [2.82, 2.42, 47.41], [2.19, 4.33, 47.27], [4.68, 5.06, 45.84], [0.33, 1.43, 45.73], [2.84, 5.12, 45.72], [2.33, 1.36, 45.66], [2.33, 4.13, 44.24], [2.84, 2.34, 44.15], [0.33, 4.22, 44.12], [4.67, 2.29, 44.04], [2.19, 1.54, 42.62], [2.82, 5.17, 42.54], [0.35, 1.49, 42.51], [4.82, 5.26, 42.42], [4.82, 2.47, 41.01], [0.35, 4.27, 40.92], [2.82, 2.38, 40.89], [2.19, 4.32, 40.82], [4.67, 5.07, 39.39], [0.33, 1.44, 39.32], [2.83, 5.12, 39.29], [2.33, 1.35, 39.2], [2.33, 4.13, 37.79], [2.84, 2.34, 37.7], [0.33, 4.22, 37.67], [4.67, 2.29, 37.59], [2.19, 1.54, 36.17], [2.81, 5.16, 36.1], [0.35, 1.49, 36.07], [4.81, 5.26, 35.98], [4.82, 2.47, 34.57], [0.35, 4.26, 34.5], [2.81, 2.38, 34.44], [2.19, 4.32, 34.39], [4.67, 5.07, 32.97], [0.32, 1.42, 32.86], [2.83, 5.1, 32.83], [2.33, 1.33, 32.74], [2.31, 4.1, 31.37], [2.87, 2.35, 31.25], [0.39, 4.04, 31.45], [4.67, 2.24, 31.13]], "largest_force_eV_per_A": 0.012}, "notes_on_the_results": {"warnings": ["SnWO₄'s bare levels, and so the dipole, are those of its partly filled plane, and may be far from a real surface's. So may the line-up, where the crystals hardly bond."]}, "run_times": ["structure search with the learned potential PET-MAD and D3 (96 atoms): 362 s on 16 vCPUs (AMD EPYC).", "r²SCAN+rVV10 potentials and edges of a bulk crystal in our DFT code, 2 runs (16 to 24 atoms): 9 to 10 s each on 16 vCPUs (AMD EPYC).", "HSE06 band edges of a bulk crystal in our DFT code (24 atoms): 11 s on 60 vCPUs (AMD EPYC).", "HSE06 band edges of a bulk crystal in our DFT code (16 atoms): 16 s on 16 vCPUs (AMD EPYC).", "r²SCAN+rVV10 relaxation of a slab in our DFT code, 5 runs (48 to 96 atoms): 40 to 358 s each on 16 vCPUs (AMD EPYC, Intel Xeon).", "r²SCAN+rVV10 single point of a slab in our DFT code, 5 runs (48 to 96 atoms): 26 to 138 s each on 16 vCPUs (AMD EPYC, Intel Xeon)."]}